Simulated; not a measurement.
{"series": "Adsorption of aldehydes and ketones on Si(100)-(2×1), with one OH and one H on each dimer, and every OH on the same side of the row", "what_changes": "the groups on the carbonyl", "about": "These values are gathered from the members' own records, and the series may have further members that aren't given here. A pair of members is compared in the methods that have both. The methods disagree on it if two put it in opposite orders, each by more than any stated margin, and it's otherwise too close to tell if one is within that margin. Signs are counted likewise. A percentage is null where the mean size is within the margin. Agreement between methods doesn't show that they're right.", "quantities": [{"quantity": "adsorption energy, in eV", "methods_and_checks": ["Plane-wave PAW DFT, with one adsorbate in a periodic slab's cell. A learned potential proposed the poses, r²SCAN+rVV10 relaxed the best, and the other functionals took its lowest structure, which they relaxed again on metals and left as it was elsewhere, so another form may be lower in them. Each value is for the lowest structure found in which the adsorbate stays whole, counted from the clean slab and the free adsorbate, and is negative for binding. A member that reacted in every start, or in effect in its lowest structure, is missing. Reactions weren't searched for and no barrier was calculated, so a member with no remark on a lower product may be only metastable too. Members can also differ in their cell, as each one's coverage shows, and unlike surfaces in their slab's thickness and in how fully they're ended."], "members": [{"member": "HCHO", "note": "0.8 per nm²; hydrogen-bonded; counted from a metastable form of the clean slab; the search also met a lower product of a reaction, at -2.08 eV in r²SCAN+rVV10; its class is unchecked against measurements", "r²SCAN+rVV10": -0.54, "rev-vdW-DF2": -0.5, "RPBE-D3": -0.44, "HSE06-D3": -0.5, "ωB97M-V": -0.48}, {"member": "MeCHO", "note": "0.8 per nm²; hydrogen-bonded; counted from a metastable form of the clean slab; the search also met a lower product of a reaction, at -1.79 eV in r²SCAN+rVV10; its class is unchecked against measurements", "r²SCAN+rVV10": -0.6, "rev-vdW-DF2": -0.57, "RPBE-D3": -0.51, "HSE06-D3": -0.59, "ωB97M-V": -0.58}, {"member": "acetone", "note": "0.8 per nm²; hydrogen-bonded; counted from a metastable form of the clean slab; the search also met a lower product of a reaction, at -1.71 eV in r²SCAN+rVV10; its class is unchecked against measurements", "r²SCAN+rVV10": -0.72, "rev-vdW-DF2": -0.7, "RPBE-D3": -0.63, "HSE06-D3": -0.72, "ωB97M-V": -0.68}, {"member": "butanal", "note": "0.8 per nm²; hydrogen-bonded; counted from a metastable form of the clean slab; the search also met a lower product of a reaction, at -1.87 eV in r²SCAN+rVV10; its class is unchecked against measurements", "r²SCAN+rVV10": -0.67, "rev-vdW-DF2": -0.64, "RPBE-D3": -0.57, "HSE06-D3": -0.66, "ωB97M-V": -0.68}, {"member": "benzaldehyde", "note": "0.8 per nm²; hydrogen-bonded; counted from a metastable form of the clean slab; the search also met a lower product of a reaction, at -1.78 eV in r²SCAN+rVV10; its class is unchecked against measurements", "r²SCAN+rVV10": -0.88, "rev-vdW-DF2": -0.84, "RPBE-D3": -0.79, "HSE06-D3": -0.92, "ωB97M-V": -0.87}], "agreement": {"margin": 0.05, "all methods": {"on_each_member's_sign": {"agree": 5, "disagree": 0}, "on_each_pair's_order": {"agree": 9, "disagree": 0, "too_close_to_tell": 1}}, "rev-vdW-DF2 against r²SCAN+rVV10": {"on_each_member's_sign": {"agree": 5, "disagree": 0}, "on_each_pair's_order": {"agree": 9, "disagree": 0, "too_close_to_tell": 1}, "mean_difference": 0.032, "mean_absolute_difference_as_percent_of_the_mean_size": 4.7, "mean_absolute_difference_in_changes_between_members_as_percent_of_their_mean_size": 6.3}, "RPBE-D3 against r²SCAN+rVV10": {"on_each_member's_sign": {"agree": 5, "disagree": 0}, "on_each_pair's_order": {"agree": 9, "disagree": 0, "too_close_to_tell": 1}, "mean_difference": 0.094, "mean_absolute_difference_as_percent_of_the_mean_size": 13.8, "mean_absolute_difference_in_changes_between_members_as_percent_of_their_mean_size": 3.8}, "HSE06-D3 against r²SCAN+rVV10": {"on_each_member's_sign": {"agree": 5, "disagree": 0}, "on_each_pair's_order": {"agree": 9, "disagree": 0, "too_close_to_tell": 1}, "mean_difference": 0.004, "mean_absolute_difference_as_percent_of_the_mean_size": 2.9, "mean_absolute_difference_in_changes_between_members_as_percent_of_their_mean_size": 21.3}, "ωB97M-V against r²SCAN+rVV10": {"on_each_member's_sign": {"agree": 5, "disagree": 0}, "on_each_pair's_order": {"agree": 9, "disagree": 0, "too_close_to_tell": 1}, "mean_difference": 0.024, "mean_absolute_difference_as_percent_of_the_mean_size": 4.1, "mean_absolute_difference_in_changes_between_members_as_percent_of_their_mean_size": 21.3}}}]}